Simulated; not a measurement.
{"formula": "BaTa2O6", "space_group": "Pbam", "property": "infrared spectrum", "method": {"name": "r²SCAN, from the harmonic vibrations at Γ and the Born charges", "program": "dft", "known_error": "In our tests of r²SCAN on 200 measured infrared and Raman lines of 41 crystals, half of the frequencies were within 1.6% and nine in ten within 7%, soft ones worst, but no intensity was compared with a measurement."}, "notes": ["By symmetry, the optical modes are 8Ag + 8B1g + 4B2g + 4B3g, seen in Raman spectra alone; 4B1u + 9B2u + 9B3u, seen in infrared spectra alone; and 5Au, seen in neither.", "The lines are at their harmonic, transverse frequencies. Stability away from Γ wasn't calculated. Only some are described one by one, mostly the strongest. Intensities are areas, averaged over directions and for a mole of the formula as it's written. A relative one has the largest as 100, and is null where symmetry forbids the line. Brackets give the direction of the field that is absorbed. Only the main shares of the kinetic energy are given. A line with no motion named may still stretch bonds.", "The values leave out spin–orbit coupling.", "The remaining notes are on the crystal's structure and ground state.", "In a wide-gap oxide of Ti, V, Nb, Ta, Mo or W, the gap in r²SCAN is typically 0 to 15% below the measured edge of absorption, by our tests."], "values": {"infrared_active_lines": 22, "strongest_line_cm-1": 168, "its_intensity_km_per_mol": 3818, "total_intensity_km_per_mol": 13624, "highest_polar_longitudinal_frequency_cm-1": 851, "lines": [{"frequency_cm-1": 51, "symmetry": "Au", "relative_intensity": null, "raman_active": false, "kinetic_energy": "Ta 86%"}, {"frequency_cm-1": 168, "symmetry": "B1u (∥ c)", "relative_intensity": 100, "raman_active": false, "kinetic_energy": "O 83%"}, {"frequency_cm-1": 184, "symmetry": "B2u (∥ b)", "relative_intensity": 22, "raman_active": false, "kinetic_energy": "O 88%"}, {"frequency_cm-1": 286, "symmetry": "B3u (∥ a)", "relative_intensity": 13, "raman_active": false, "kinetic_energy": "O 85%"}, {"frequency_cm-1": 381, "symmetry": "B2u (∥ b)", "relative_intensity": 13, "raman_active": false, "kinetic_energy": "O 65%, Ta 34%"}, {"frequency_cm-1": 424, "symmetry": "B3u (∥ a)", "relative_intensity": 27, "raman_active": false, "kinetic_energy": "O 88%", "motion": "stretches Ta–O"}, {"frequency_cm-1": 519, "symmetry": "B2u (∥ b)", "relative_intensity": 43, "raman_active": false, "kinetic_energy": "O 96%", "motion": "stretches Ta–O"}, {"frequency_cm-1": 560, "symmetry": "B1u (∥ c)", "relative_intensity": 63, "raman_active": false, "kinetic_energy": "O 100%", "motion": "stretches Ta–O"}, {"frequency_cm-1": 644, "symmetry": "B3u (∥ a)", "relative_intensity": 27, "raman_active": false, "kinetic_energy": "O 98%", "motion": "stretches Ta–O"}, {"frequency_cm-1": 839, "symmetry": "B1g", "relative_intensity": null, "raman_active": true, "kinetic_energy": "O 96%", "motion": "stretches Ta–O"}], "all_absorbing_lines_cm-1": [65, 73, 87, 99, 108, 123, 151, 168, 184, 286, 301, 319, 334, 347, 381, 424, 430, 519, 560, 644, 739, 835], "their_relative_intensities": [0, 4, 0, 6, 0, 6, 6, 100, 22, 13, 0, 8, 2, 4, 13, 27, 2, 43, 63, 27, 6, 3]}, "structure": {"cell": {"a": 6.096, "b": 10.451, "c": 3.916}, "sites": [["Ba", "2a", 0, 0, 0], ["Ta", "4h", 0.0513, 0.3503, 0.5], ["O", "4g", 0.086, 0.3474, 0], ["O", "4h", 0.1186, 0.8026, 0.5], ["O", "4h", 0.196, 0.5359, 0.5]], "relaxed_in": "r²SCAN", "starting_structure": "a guess, made by putting other elements into another crystal's structure, and relaxing or resizing it with learned potentials"}, "ground_state": {"method": "r²SCAN", "program": "dft", "energy_above_hull_meV_per_atom": 0, "magnetic_order": "none"}, "notes_on_the_results": {"notes": ["The Born charges, as means over directions and each element's atoms, are 2.95 for Ba, 6.88 for Ta and −2.79 for O."]}, "run_times": {"this_property": ["r²SCAN DFPT Γ-point phonons, permittivity and Born charges with their ground state (18 atoms, 40 k-points, 240-point k-mesh for the field's response in a reduced basis): 3.2 min on 16 vCPUs (AMD EPYC)."]}}